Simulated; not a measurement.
{"series": "The 180° wall on (10-10), the zigzag inversion boundary IDB*, in GaN with about 33% of its Ga replaced, in arrangement 1", "what_changes": "the guests", "about": "These values are gathered from the members' own records, and the series may have further members that aren't given here. A pair of members is compared in the methods that have both. The methods disagree on it if two put it in opposite orders, each by more than any stated margin, and it's otherwise too close to tell if one is within that margin. Signs are counted likewise. A percentage is null where the mean size is within the margin. Agreement between methods doesn't show that they're right.", "quantities": [{"quantity": "the wall's energy, in mJ/m²", "methods_and_checks": ["Plane-wave PAW DFT at 0 K in the DFT code. The structures are r²SCAN+rVV10's, and the other methods are single points on those, scaled to their own lattices. No directly measured wall energy was found to check these against."], "members": [{"member": "In", "r²SCAN+rVV10": 288.0, "r²SCAN": 270.0, "PBEsol": 266.0, "LDA": 292.0, "HSE06": 258.0}, {"member": "Y", "r²SCAN+rVV10": 173.0, "r²SCAN": 161.0, "PBEsol": 154.0, "LDA": 170.0, "HSE06": 151.0}], "agreement": {"margin": 10.0, "all methods": {"on_each_member's_sign": {"agree": 2, "disagree": 0}, "on_each_pair's_order": {"agree": 1, "disagree": 0}}, "r²SCAN against r²SCAN+rVV10": {"on_each_member's_sign": {"agree": 2, "disagree": 0}, "on_each_pair's_order": {"agree": 1, "disagree": 0}, "mean_difference": -15.0, "mean_absolute_difference_as_percent_of_the_mean_size": 6.5, "mean_absolute_difference_in_changes_between_members_as_percent_of_their_mean_size": 5.2}, "PBEsol against r²SCAN+rVV10": {"on_each_member's_sign": {"agree": 2, "disagree": 0}, "on_each_pair's_order": {"agree": 1, "disagree": 0}, "mean_difference": -20.5, "mean_absolute_difference_as_percent_of_the_mean_size": 8.9, "mean_absolute_difference_in_changes_between_members_as_percent_of_their_mean_size": 2.6}, "LDA against r²SCAN+rVV10": {"on_each_member's_sign": {"agree": 2, "disagree": 0}, "on_each_pair's_order": {"agree": 1, "disagree": 0}, "mean_difference": 0.5, "mean_absolute_difference_as_percent_of_the_mean_size": 1.5, "mean_absolute_difference_in_changes_between_members_as_percent_of_their_mean_size": 6.1}, "HSE06 against r²SCAN+rVV10": {"on_each_member's_sign": {"agree": 2, "disagree": 0}, "on_each_pair's_order": {"agree": 1, "disagree": 0}, "mean_difference": -26.0, "mean_absolute_difference_as_percent_of_the_mean_size": 11.3, "mean_absolute_difference_in_changes_between_members_as_percent_of_their_mean_size": 7.0}}}, {"quantity": "the mean barrier to one step of the wall, in mJ/m²", "methods_and_checks": ["Plane-wave PAW DFT at 0 K in the DFT code. The structures are r²SCAN+rVV10's, and the other methods are single points on those, scaled to their own lattices. These barriers are for a periodic cell, and none has been checked against a measurement. In AlN eight defects' effects on one changed by 100% of their mean size, on average, in a cell of twice the area. The wall was held flat, so that all the rows of atoms in one plane reverse together. A wall that moves row by row meets lower barriers."], "members": [{"member": "In", "r²SCAN+rVV10": 543.0, "r²SCAN": 538.0, "PBEsol": 518.0, "LDA": 552.0, "HSE06": 541.0}, {"member": "Y", "r²SCAN+rVV10": 318.0, "r²SCAN": 315.0, "PBEsol": 291.0, "LDA": 312.0, "HSE06": 316.0}], "agreement": {"margin": 10.0, "all methods": {"on_each_member's_sign": {"agree": 2, "disagree": 0}, "on_each_pair's_order": {"agree": 1, "disagree": 0}}, "r²SCAN against r²SCAN+rVV10": {"on_each_member's_sign": {"agree": 2, "disagree": 0}, "on_each_pair's_order": {"agree": 1, "disagree": 0}, "mean_difference": -4.0, "mean_absolute_difference_as_percent_of_the_mean_size": 0.9, "mean_absolute_difference_in_changes_between_members_as_percent_of_their_mean_size": 0.9}, "PBEsol against r²SCAN+rVV10": {"on_each_member's_sign": {"agree": 2, "disagree": 0}, "on_each_pair's_order": {"agree": 1, "disagree": 0}, "mean_difference": -26.0, "mean_absolute_difference_as_percent_of_the_mean_size": 6.0, "mean_absolute_difference_in_changes_between_members_as_percent_of_their_mean_size": 0.9}, "LDA against r²SCAN+rVV10": {"on_each_member's_sign": {"agree": 2, "disagree": 0}, "on_each_pair's_order": {"agree": 1, "disagree": 0}, "mean_difference": 1.5, "mean_absolute_difference_as_percent_of_the_mean_size": 1.7, "mean_absolute_difference_in_changes_between_members_as_percent_of_their_mean_size": 6.7}, "HSE06 against r²SCAN+rVV10": {"on_each_member's_sign": {"agree": 2, "disagree": 0}, "on_each_pair's_order": {"agree": 1, "disagree": 0}, "mean_difference": -2.0, "mean_absolute_difference_as_percent_of_the_mean_size": 0.5, "mean_absolute_difference_in_changes_between_members_as_percent_of_their_mean_size": 0.0}}}]}